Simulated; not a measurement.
{"title": "Diffusion of Cl through Ni, as an interstitial", "series": ["Cl in elemental metals, between the sites", "Light impurities in Ni, between the sites"], "method": "Plane-wave PAW DFT in VASP 6.6.1, in a neutral periodic cell of the ideal crystal, of fixed size, with no spin–orbit coupling. The crystal is treated as wholly ferromagnetic, even above its Curie point, and RPBE leads since r²SCAN overstates such metals' magnetism. No other magnetic order was tried. The learned potentials PET-OMat-S 1.0 and PET-MAD-S 1.6 proposed structures and shaped the optimiser's steps, and give none of the values. RPBE relaxed them with quicker settings: a coarse 2×2×2 k-mesh, a smearing of 0.2 eV, a cutoff of 400 eV, and softer PAW datasets, some with fewer semicore shells. Those also gave the guest's force constants, by central differences with the host held still. Its final energies are single points at 500 eV, with the recommended or harder datasets, on a 6×6×6 mesh in the coarse mesh's density (Harris's energy), extrapolated from a smearing of 0.1 eV to none. For those each structure was given any symmetry that it had within 0.1 Å, and stretched to those datasets' lattice, which was relaxed at 800 eV. r²SCAN and PBEsol gave single points at those structures on the coarse mesh, stretched to each one's own lattice, and take RPBE's correction for the mesh and its force constants. Each relaxed its own gases and elements.", "search": "Between them the potentials found 8 forms and tried 51 paths. RPBE's runs on those that could matter numbered 3 for single points, 1 for relaxations and 1 for searches for saddles. Each new saddle that converged was followed down to its ends. Twenty random cases were searched again, harder and from another seed but with the same potentials. They gave no path that was over 0.02 eV (1%) lower. The guest may push out a host atom that stays near, but the crystal has no other defect. In a real film, grain boundaries are often much faster than the lattice.", "definitions": "A migration barrier is the highest saddle of the lowest path found on which the guest can travel without end in those directions, over its lowest form. Directions are on the conventional cell's three axes. The diffusivity is a lone interstitial's, from harmonic transition-state theory for each hop found, summed over the crystal's network of them. It counts only the guest's own vibrations, and leaves out the host's, tunnelling, recrossing, expansion, melting and changes of phase. The theory fails where a barrier is under a few kT, and an error of 0.1 eV is 0.75 decades at 400 °C. The activation energy and D₀ are those of the tangent to ln D against 1/kT. The permeability is the interstitials' steady flux times a film's thickness, with 1 bar of each named gas on one side and no guest on the other. It assumes a dilute solution, surfaces in equilibrium with the gases, and that no compound of the guest forms, so under a reactive gas it's only a coefficient, to be scaled down to the guest's real activity. A relaxation volume is the defect's swelling of the crystal at a fixed shape: the rise in the cell's pressure times its volume, over the bulk modulus for an even scaling of the perfect crystal. A free crystal's can differ much where the crystal is anisotropic or its atoms shift under pressure, and a small one even in sign. The strain energy is roughly what the even swelling would release, and hasn't been taken off.", "known_errors": "We found no sound measurement for this sort of guest and host, so these values are unchecked. In tests, a still finer mesh moved barriers by up to 0.04 eV (3%) in eight cases, harder datasets at 600 eV by up to 0.01 eV (1%) in six, and a self-consistent density by as much in five. The fine mesh's own correction can be 0.2 eV (about 10%), so the path that the coarse one chose may not be quite the lowest. The cell's size wasn't tested. Relaxation volumes come from the coarse mesh, and were up to 12% off for five interstitials, and probably about 20% for copper's vacancy, though one doubtful test gave 50%. A hop that seemed to lie well under the highest had only one single point, which can miss its top.", "host": {"name": "Ni", "structure": "face-centred cubic", "space_group": "Fm-3m (225)", "RPBE lattice constants, Å": [3.554, 3.554, 3.554], "RPBE bulk modulus, under a uniform stretch with no relaxation, GPa": 175, "supercell": "108 sites, about 10 Å or more from their images", "moment, μB per atom": {"RPBE": 0.66, "r²SCAN": 0.73, "PBEsol": 0.61}}, "traps": "In RPBE, a vacancy binds this guest by 3.51 eV. With vacancies in equilibrium, RPBE has only about 10^-18 of the guests as interstitials at 400 °C. So a measured diffusivity would be that much lower, unless the guest moves faster with vacancies, which wasn't calculated. Such traps lower the effective diffusivity, but not the steady permeation by interstitials.", "values": {"migration barrier in all three dimensions, eV": {"static": {"RPBE": 0.46, "r²SCAN": 0.33, "PBEsol": 0.66}, "with zero-point energies": {"RPBE": 0.45, "r²SCAN": 0.32, "PBEsol": 0.64}}, "agreement": "RPBE, r²SCAN and PBEsol put the lowest static barrier from 0.33 to 0.66 eV, a spread of 72% of RPBE's value. Only RPBE is at its own minimum and saddle, which may explain part of that.", "diffusivity": {"log₁₀ D, with D in m²/s": {"100 °C": {"RPBE": -12.5, "r²SCAN": -10.8, "PBEsol": -15.2}, "400 °C": {"RPBE": -9.8, "r²SCAN": -8.8, "PBEsol": -11.2}, "800 °C": {"RPBE": -8.5, "r²SCAN": -7.9, "PBEsol": -9.4}}, "activation energy at 400 °C, eV": {"RPBE": 0.46, "r²SCAN": 0.33, "PBEsol": 0.65}, "log₁₀ D₀ at 400 °C, with D₀ in m²/s": {"RPBE": -6.3, "r²SCAN": -6.3, "PBEsol": -6.3}}, "log₁₀ of the permeability, in atoms m⁻¹ s⁻¹": {"under Cl₂": {"100 °C": {"RPBE": -52.4, "r²SCAN": -55.6, "PBEsol": -50.3}, "400 °C": {"RPBE": -21.2, "r²SCAN": -22.9, "PBEsol": -20.0}, "800 °C": {"RPBE": -6.6, "r²SCAN": -7.7, "PBEsol": -5.9}}, "under HCl and H₂": {"100 °C": {"RPBE": -64.8, "r²SCAN": -68.9, "PBEsol": -63.0}, "400 °C": {"RPBE": -28.3, "r²SCAN": -30.5, "PBEsol": -27.3}, "800 °C": {"RPBE": -11.2, "r²SCAN": -12.6, "PBEsol": -10.6}}}}, "the lowest form, in RPBE": {"form": "The guest lies 1.78 Å from the nearest site, which is one of Ni.", "guest's nearest atoms' distances, Å": {"Ni": [2.07, 2.07, 2.07, 2.07, 2.07, 2.07]}, "guest's Bader charge, e": -0.64, "guest's Bader volume, Å³": 11.9, "guest's moment, μB": 0.06, "change in the cell's moment, μB": -2.4, "quanta of the guest's vibrations, meV": [44, 44, 44], "relaxation volume, Å³": 21.3, "strain energy of the fixed cell, eV": 0.2, "atoms around the guest (x y z from it, Å)": "Ni 0.00 0.00 -2.07; Ni 0.00 0.00 2.07; Ni -2.07 0.00 0.00; Ni 2.07 0.00 0.00; Ni 0.00 -2.07 0.00; Ni 0.00 2.07 0.00; Ni -1.81 -1.81 -1.81; Ni -1.81 1.81 -1.81; Ni 1.81 -1.81 -1.81; Ni 1.81 1.81 -1.81; Ni -1.81 -1.81 1.81; Ni -1.81 1.81 1.81; Ni 1.81 -1.81 1.81; Ni 1.81 1.81 1.81"}, "the highest saddle for travel in all three dimensions, in RPBE": {"on a hop in which": "the guest moves 1.53 Å", "form": "The guest lies 1.45 Å from the nearest site, which is one of Ni.", "guest's nearest atoms' distances, Å": {"Ni": [1.99, 1.99, 1.99, 2.15]}, "guest's Bader charge, e": -0.54, "guest's Bader volume, Å³": 12.5, "guest's moment, μB": 0.06, "change in the cell's moment, μB": -1.7, "quanta of the guest's vibrations across the path, meV": [52, 52], "relaxation volume, Å³": 23.5, "strain energy of the fixed cell, eV": 0.25, "atoms around the guest (x y z from it, Å)": "Ni -0.85 -0.85 1.58; Ni 1.58 -0.85 -0.85; Ni -0.85 1.58 -0.85; Ni 1.24 1.24 1.24; Ni -0.63 -0.63 -2.45; Ni -2.45 -0.63 -0.63; Ni -0.63 -2.45 -0.63; Ni 1.18 1.18 -2.44; Ni -2.44 1.18 1.18; Ni 1.18 -2.44 1.18; Ni 1.18 -0.65 2.97; Ni -0.65 1.18 2.97; Ni 2.97 -0.65 1.18; Ni -0.65 2.97 1.18; Ni 2.97 1.18 -0.65; Ni 1.18 2.97 -0.65"}, "path": {"about": "These hops can be repeated without end, with any steps between forms that differ by under 0.35 Å, which are taken to have no barrier and aren't listed. Energies here are RPBE's with the quicker settings, which can be 0.1 eV or more off, over form A, which is the lowest. A form with no energy wasn't fully relaxed in DFT, and its shape may be a learned potential's.", "forms": {"A": {"energy, eV": 0.0, "form": "The guest lies 1.78 Å from the nearest site, which is one of Ni.", "guest's nearest atoms' distances, Å": {"Ni": [2.07, 2.07, 2.07, 2.07, 2.07, 2.07]}}, "B": {"energy, eV": null, "form": "The guest lies 1.52 Å from the nearest site, which is one of Ni.", "guest's nearest atoms' distances, Å": {"Ni": [1.99, 1.99, 2.0, 2.0]}}}, "hops": [{"from": "A", "to": "B", "in which": "the guest moves 1.53 Å", "top, eV": 0.49}, {"from": "B", "to": "A", "in which": "the guest moves 1.53 Å", "top, eV": 0.49}]}, "run_times": ["a perfect crystal, relaxed in r²SCAN in VASP, 2 runs (1 atoms): 64 to 125 s each on 32 vCPUs (AMD EPYC).", "a perfect crystal, relaxed in PBEsol in VASP, 2 runs (1 atoms): 43 to 77 s each on 32 vCPUs (AMD EPYC, Intel Xeon).", "a perfect crystal, relaxed in RPBE in VASP, 3 runs (1 atoms): 54 to 93 s each on 32 vCPUs (AMD EPYC).", "a reference gas, relaxed in r²SCAN in VASP, with its vibrations, 3 runs (2 atoms): 197 to 272 s each on 16 vCPUs (AMD EPYC).", "a reference gas, relaxed in PBEsol in VASP, with its vibrations, 3 runs (2 atoms): 118 to 195 s each on 16 vCPUs (AMD EPYC).", "a reference gas, relaxed in RPBE in VASP, with its vibrations, 3 runs (2 atoms): 90 to 118 s each on 16 vCPUs (AMD EPYC).", "single points in RPBE in VASP, with Bader charges by critic2, and RPBE's levels on the fine mesh, 3 runs (108 to 109 atoms): 2,336 to 5,481 s each on 32 vCPUs (AMD EPYC, Intel Xeon).", "a r²SCAN single point in VASP, on the coarse mesh, 3 runs (108 to 109 atoms): 4,050 to 4,976 s each on 16 vCPUs (AMD EPYC).", "a PBEsol single point in VASP, on the coarse mesh, 3 runs (108 to 109 atoms): 2,035 to 3,051 s each on 16 vCPUs (AMD EPYC).", "a search for forms and paths with the learned potential PET-OMat-S 1.0, which only proposes structures (109 atoms): 504 s on 8 vCPUs (AMD EPYC).", "a search for forms and paths with the learned potential PET-MAD-S 1.6, which only proposes structures (109 atoms): 893 s on 8 vCPUs (AMD EPYC).", "the choice of the next runs, with any further paths from the learned potential PET-OMat-S 1.0, 3 runs: 2 to 3 s each on 4 vCPUs (AMD EPYC).", "a RPBE single point in VASP, to screen a proposed structure, 3 runs (109 atoms): 1,365 to 3,112 s each on 16 vCPUs (AMD EPYC, Intel Xeon).", "a RPBE relaxation in VASP, with the guest's force constants (109 atoms): 2,697 s on 32 vCPUs (AMD EPYC).", "a RPBE search for a saddle in VASP, with the guest's force constants and a descent to its ends (109 atoms): 7,316 s on 32 vCPUs (AMD EPYC)."]}